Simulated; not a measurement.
{"material": "I-42m Cu₂WS₄(001) on Pnma BaCO₃(101)", "family": "junctions of semiconductors and insulators", "design": {"substrate": "BaCO3", "film": "Cu2WS4", "fit": 1}, "method": "One abrupt interface between two stoichiometric slabs in vacuum, at 0 K, with the film strained to the substrate. Indices are on the axes of each space group's standard setting. Each crystal was relaxed beforehand in r²SCAN+rVV10 in VASP. The learned potential PET-MAD ranked its faces and endings, and with D3 chose the arrangement, and but for magnetic metals and some other magnets set the film's thinning and inner displacements and each slab's far face, which DFT holds as they are. r²SCAN+rVV10 in our DFT code (PAW, 480 eV, dipole correction) relaxed up to 6 Å on each side of the interface, and the same atoms of each slab alone, for up to three pairs of endings. The values are those of the pair with the highest work of separation less the cost of its two cuts, which is the potential's less what the bare slabs gain in DFT. Band edges are those of the unstrained bulk crystals in HSE06, plus any spin–orbit shift from r²SCAN in VASP, lined up by the atoms' potentials in each slab's middle, and followed to the interface along any field there.", "check_against_measurements": {"summary": "The valence offsets were compared with published measurements on 103 pairs, whatever face was measured, and the conduction offsets on 40, many of them derived from measured gaps. They were 0.91 and 0.93 eV off (root mean square). Half of the valence offsets were within 0.38 eV, but 19 missed by over 1 eV, and the worst by 3.9 eV. Sorted afterwards, those with a face that is said to be made neutral by a partly filled plane, or with a warning of a field, did no better than predicting no change, and those with a gap of over 6 eV were about 1.2 eV off. The work and the dipole are unchecked. About a fifth of the library was added after this comparison: most of its magnets, ordered alloys and semimetals, every crystal of over 24 atoms, and those with Pr, Nd or a noble gas.", "properties": {"valence offset": {"bar": "missed, with a mean error in a change of 0.92 eV, against a bar of 0.35 and 1.76 for predicting no change", "least_change_taken_as_resolved": "0.95 eV"}, "conduction offset": {"bar": "missed, with a mean error in a change of 0.70 eV, against a bar of 0.35 and 1.42 for predicting no change", "least_change_taken_as_resolved": "0.95 eV"}}}, "known_limit": "Our DFT code often warns that a k-mesh, which is shifted off Γ, lacks the crystal's symmetry. For 107 bulk crystals with that warning, the HSE06 gaps were within 0.1 eV of VASP's. Its effect on the slabs is untested.", "warnings": ["Nothing tests how far the two crystals would react in time, or whether this interface could be grown. Other faces, endings or oxygen contents can give very different values."], "substrate": {"formula": "BaCO3", "space_group": "Pnma", "lattice_lengths_A": [6.271, 5.323, 8.919], "face": "(101)", "cells_in_the_ending": 1, "outer_planes_before_relaxing": "O₂, BaC at 0.3 Å, O₃ at 0.9 Å, BaC at 1.2 Å", "on_the_relaxed_bare_face": "each element's outermost atom lies at a depth of 0.0 Å for O, 0.3 Å for C and 0.4 Å for Ba", "hse06_gap_eV": 6.26, "r2scan_rvv10_gap_without_spin_orbit_coupling_eV": 4.91, "spin_orbit_coupling_included": true, "bare_ionisation_energy_eV": 6.38, "bare_electron_affinity_eV": 0.12}, "film": {"formula": "Cu2WS4", "space_group": "I-42m", "lattice_lengths_A": [5.397, 5.397, 10.104], "face": "(001)", "cells_in_the_ending": 1, "outer_planes_before_relaxing": "S₂, Cu₂W at 1.3 Å, S₂ at 2.6 Å", "on_the_relaxed_bare_face": "each element's outermost atom lies at a depth of 0.0 Å for S, 1.3 Å for W and 1.3 Å for Cu", "note": "The lattice lengths are the unstrained crystal's, and the bare levels the strained film's.", "hse06_gap_eV": 2.3, "r2scan_rvv10_gap_without_spin_orbit_coupling_eV": 1.61, "spin_orbit_coupling_included": true, "bare_ionisation_energy_eV": 6.32, "bare_electron_affinity_eV": 4.02}, "fit": "2 cells of Cu₂WS₄(001) on 1 of BaCO₃(101), with [010] along [010], in 58.0 Å² and 136 atoms; the film is strained by +1.0% and −1.4% in the plane and +0.5% along its normal", "values": {"valence_offset_eV": 0.19, "conduction_offset_eV": -3.77, "work_of_separation_J_per_m2": 0.26, "shortest_distance_across_A": 3.0, "interface_dipole_eV": 0.14, "alignment": "straddling (type I), with the lower conduction edge in Cu₂WS₄ and the higher valence edge in Cu₂WS₄"}, "standard_errors": {}, "definitions": {"valence_offset_eV": "The film's valence edge less the substrate's.", "conduction_offset_eV": "The film's conduction edge less the substrate's.", "work_of_separation_J_per_m2": "The energy to part the interface into two relaxed slabs, with the film still strained.", "shortest_distance_across_A": "The shortest distance between an atom of the substrate and one of the film.", "interface_dipole_eV": "How far joining raises the film's levels against the substrate's, from where a common vacuum level puts them."}, "search": ["the learned potential PET-MAD, with D3's dispersion, relaxed 32 placings, and has a work of separation of 0.31 J/m² for this one", "BaCO₃ ends, before relaxing and in one cell of its face, in O₂, BaC at 0.3 Å, O₃ at 0.9 Å, BaC at 1.2 Å", "Cu₂WS₄ ends, before relaxing and in one cell of its face, in S₂, Cu₂W at 1.3 Å, S₂ at 2.6 Å"], "other_endings": [], "bonding": "shortest distance across 3.00 Å (S–O, the film's atom first); contacts within 1.17 times their covalent radii and 0.7 Å of both atoms' shortest: S–Ba 3.4 per nm² at 3.35–3.66 Å", "structure": {"cell_A": [[5.323, 0.0, 0.0], [0.0, 10.903, 0.0], [0.0, 0.0, 53.76]], "symbols": "O O Ba C O O O Ba C O O C Ba O O O C Ba O O O O Ba C O O O Ba C O O C Ba O O O C Ba O O O O Ba C O O O Ba C O O C Ba O O O C Ba O O O O Ba C O O O Ba C O O C Ba O O O C Ba O O S S Cu Cu W S S S S Cu Cu W S S S S Cu Cu W S S S S Cu Cu W S S S S Cu Cu W S S S S Cu Cu W S S S S Cu Cu W S S S S Cu Cu W S S", "substrate_atoms": 80, "positions_from_the_learned_potential_A": [[5.11, 10.7, 7.12], [2.86, 10.71, 7.11], [1.32, 2.09, 7.47], [3.98, 0.34, 7.4], [0.21, 4.52, 7.92], [2.44, 4.51, 7.94], [3.98, 1.5, 8.02], [1.33, 8.83, 8.21], [1.33, 5.09, 8.2], [1.33, 6.25, 8.79], [3.99, 8.29, 9.06], [3.99, 9.29, 9.85], [3.99, 5.66, 9.82], [1.33, 2.11, 10.09], [5.1, 9.82, 10.24], [2.87, 9.82, 10.23], [1.33, 3.22, 10.77], [3.99, 1.45, 10.8], [0.21, 3.75, 11.12], [2.45, 3.74, 11.12], [5.11, 7.01, 12.14], [2.87, 7.01, 12.14], [1.33, 9.32, 12.46], [3.99, 7.54, 12.51], [0.21, 0.95, 13.0], [2.45, 0.95, 13.0], [3.99, 8.63, 13.21], [1.33, 5.1, 13.32], [1.33, 1.48, 13.38], [1.33, 2.51, 14.16], [3.99, 4.62, 14.23], [3.99, 5.65, 15.01], [3.99, 2.04, 15.07], [1.33, 9.41, 15.18], [5.11, 6.18, 15.39], [2.87, 6.18, 15.39], [1.33, 10.49, 15.88], [3.99, 8.71, 15.93], [0.21, 0.12, 16.25], [2.45, 0.12, 16.25], [5.11, 3.4, 17.27], [2.87, 3.4, 17.27], [1.33, 5.72, 17.59], [3.99, 3.93, 17.64], [0.21, 8.25, 18.13], [2.45, 8.25, 18.13], [3.99, 5.02, 18.34], [1.33, 1.49, 18.45], [1.33, 8.78, 18.51], [1.33, 9.81, 19.29], [3.99, 1.01, 19.36], [3.99, 2.04, 20.14], [3.99, 9.33, 20.2], [1.33, 5.8, 20.31], [5.11, 2.57, 20.52], [2.87, 2.57, 20.52], [1.33, 6.89, 21.01], [3.99, 5.11, 21.06], [0.22, 7.41, 21.38], [2.45, 7.41, 21.38], [5.11, 10.67, 22.39], [2.88, 10.69, 22.37], [1.33, 2.08, 22.74], [3.99, 0.31, 22.74], [0.22, 4.65, 23.26], [2.45, 4.63, 23.28], [3.99, 1.41, 23.41], [1.34, 8.76, 23.7], [1.33, 5.15, 23.66], [1.34, 6.14, 24.48], [4.0, 8.16, 24.65], [4.0, 9.3, 25.29], [3.99, 5.61, 25.37], [1.35, 1.95, 25.45], [5.12, 9.86, 25.59], [2.89, 9.87, 25.57], [1.35, 3.13, 26.02], [4.01, 1.36, 26.09], [0.23, 3.69, 26.26], [2.47, 3.67, 26.32], [1.45, 8.58, 46.65], [4.22, 0.28, 46.65], [2.84, 9.89, 45.35], [0.18, 1.71, 45.35], [0.18, 9.88, 45.36], [4.22, 8.59, 44.07], [1.45, 0.28, 44.06], [4.11, 0.41, 41.52], [1.56, 8.46, 41.52], [0.17, 1.71, 40.23], [2.84, 9.88, 40.22], [2.84, 1.71, 40.23], [1.56, 0.41, 38.94], [4.11, 8.46, 38.93], [1.45, 8.59, 36.44], [4.22, 0.28, 36.44], [2.84, 9.89, 35.15], [0.18, 1.71, 35.15], [0.17, 9.89, 35.15], [4.22, 8.59, 33.86], [1.45, 0.28, 33.85], [4.14, 0.32, 31.31], [1.51, 8.51, 31.2], [0.23, 1.69, 30.13], [2.85, 9.89, 29.91], [2.88, 1.72, 30.11], [1.62, 0.52, 28.69], [4.06, 8.42, 28.59], [1.45, 3.13, 46.65], [4.22, 5.73, 46.65], [2.84, 4.44, 45.35], [0.18, 7.16, 45.35], [0.18, 4.43, 45.36], [4.22, 3.14, 44.07], [1.45, 5.73, 44.06], [4.11, 5.86, 41.52], [1.56, 3.01, 41.52], [0.17, 7.16, 40.23], [2.84, 4.43, 40.22], [2.84, 7.16, 40.23], [1.56, 5.86, 38.94], [4.11, 3.01, 38.93], [1.45, 3.13, 36.44], [4.22, 5.73, 36.44], [2.84, 4.44, 35.15], [0.18, 7.16, 35.15], [0.17, 4.43, 35.15], [4.22, 3.13, 33.86], [1.45, 5.73, 33.85], [4.07, 5.96, 31.32], [1.6, 2.97, 31.44], [0.13, 7.17, 29.94], [2.79, 4.46, 30.13], [2.79, 7.17, 29.95], [1.52, 5.8, 28.72], [4.2, 3.08, 28.94]], "relaxed_positions_A": [[5.11, 10.7, 7.12], [2.86, 10.71, 7.11], [1.32, 2.09, 7.47], [3.98, 0.34, 7.4], [0.21, 4.52, 7.92], [2.44, 4.51, 7.94], [3.98, 1.5, 8.02], [1.33, 8.83, 8.21], [1.33, 5.09, 8.2], [1.33, 6.25, 8.79], [3.99, 8.29, 9.06], [3.99, 9.29, 9.85], [3.99, 5.66, 9.82], [1.33, 2.11, 10.09], [5.1, 9.82, 10.24], [2.87, 9.82, 10.23], [1.33, 3.22, 10.77], [3.99, 1.45, 10.8], [0.21, 3.75, 11.12], [2.45, 3.74, 11.12], [5.11, 7.01, 12.14], [2.87, 7.01, 12.14], [1.33, 9.32, 12.46], [3.99, 7.54, 12.51], [0.21, 0.95, 13.0], [2.45, 0.95, 13.0], [3.99, 8.63, 13.21], [1.33, 5.1, 13.32], [1.33, 1.48, 13.38], [1.33, 2.51, 14.16], [3.99, 4.62, 14.23], [3.99, 5.65, 15.01], [3.99, 2.04, 15.07], [1.33, 9.41, 15.18], [5.11, 6.18, 15.39], [2.87, 6.18, 15.39], [1.33, 10.49, 15.88], [3.99, 8.71, 15.93], [0.21, 0.12, 16.25], [2.45, 0.12, 16.25], [5.11, 3.4, 17.27], [2.87, 3.4, 17.27], [1.33, 5.72, 17.59], [3.99, 3.93, 17.64], [0.21, 8.25, 18.13], [2.45, 8.25, 18.13], [3.99, 5.02, 18.34], [1.33, 1.49, 18.45], [1.33, 8.78, 18.51], [1.33, 9.81, 19.29], [3.99, 1.01, 19.36], [3.99, 2.04, 20.14], [3.99, 9.33, 20.2], [1.33, 5.8, 20.31], [5.11, 2.57, 20.52], [2.87, 2.57, 20.52], [1.33, 6.89, 21.01], [3.99, 5.11, 21.06], [0.21, 7.41, 21.38], [2.45, 7.41, 21.38], [5.11, 10.68, 22.4], [2.88, 10.69, 22.4], [1.33, 2.09, 22.7], [4.0, 0.32, 22.75], [0.22, 4.64, 23.28], [2.45, 4.63, 23.29], [4.0, 1.43, 23.41], [1.34, 8.77, 23.69], [1.33, 5.15, 23.67], [1.33, 6.15, 24.48], [4.0, 8.18, 24.65], [4.0, 9.3, 25.32], [3.99, 5.62, 25.32], [1.34, 2.01, 25.43], [5.12, 9.86, 25.63], [2.89, 9.86, 25.62], [1.35, 3.16, 26.05], [4.0, 1.38, 26.04], [0.23, 3.72, 26.32], [2.47, 3.69, 26.36], [1.46, 8.58, 46.61], [4.23, 0.28, 46.61], [2.85, 9.89, 45.31], [0.19, 1.71, 45.3], [0.19, 9.88, 45.32], [4.23, 8.59, 44.02], [1.46, 0.27, 44.02], [4.12, 0.41, 41.48], [1.57, 8.46, 41.48], [0.18, 1.71, 40.18], [2.85, 9.88, 40.18], [2.85, 1.71, 40.18], [1.57, 0.41, 38.89], [4.12, 8.46, 38.89], [1.46, 8.58, 36.4], [4.24, 0.28, 36.4], [2.85, 9.89, 35.11], [0.19, 1.71, 35.1], [0.18, 9.88, 35.11], [4.23, 8.59, 33.82], [1.46, 0.28, 33.81], [4.15, 0.32, 31.31], [1.54, 8.51, 31.2], [0.24, 1.69, 30.1], [2.87, 9.9, 29.91], [2.89, 1.72, 30.1], [1.64, 0.51, 28.68], [4.08, 8.42, 28.61], [1.46, 3.13, 46.61], [4.23, 5.73, 46.61], [2.85, 4.44, 45.31], [0.19, 7.16, 45.3], [0.19, 4.43, 45.32], [4.23, 3.13, 44.02], [1.46, 5.73, 44.02], [4.12, 5.86, 41.48], [1.57, 3.01, 41.48], [0.18, 7.16, 40.18], [2.85, 4.43, 40.18], [2.85, 7.16, 40.18], [1.57, 5.86, 38.89], [4.12, 3.01, 38.89], [1.46, 3.13, 36.4], [4.24, 5.73, 36.4], [2.85, 4.44, 35.11], [0.19, 7.16, 35.1], [0.18, 4.43, 35.11], [4.23, 3.13, 33.82], [1.46, 5.73, 33.81], [4.08, 5.95, 31.32], [1.61, 2.96, 31.42], [0.15, 7.17, 29.96], [2.8, 4.45, 30.13], [2.81, 7.17, 29.96], [1.54, 5.8, 28.73], [4.2, 3.08, 28.92]], "largest_force_eV_per_A": 0.059}, "run_times": ["structure search with the learned potential PET-MAD and D3 (136 atoms): 383 s on 16 vCPUs (AMD EPYC).", "r²SCAN+rVV10 potentials and edges of a bulk crystal in our DFT code, 2 runs (7 to 20 atoms): 6 to 9 s each on 16 vCPUs (AMD EPYC).", "HSE06 band edges of a bulk crystal in our DFT code, 2 runs (7 to 20 atoms): 8 to 12 s each on 16 vCPUs (AMD EPYC).", "r²SCAN+rVV10 relaxation of a slab in our DFT code, 3 runs (56 to 136 atoms): 59 to 342 s each on 16 vCPUs (AMD EPYC, Intel Xeon).", "r²SCAN+rVV10 single point of a slab in our DFT code, 3 runs (56 to 136 atoms): 20 to 144 s each on 16 vCPUs (AMD EPYC)."]}